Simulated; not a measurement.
{"material": "P-1 HfZrO₄(110) [baddeleyite (110)] on R3c LiNbO₃(11-20)", "family": "junctions of semiconductors and insulators", "design": {"substrate": "LiNbO3", "film": "HfZrO4", "fit": 1}, "method": "One abrupt interface between two stoichiometric slabs in vacuum, at 0 K, with the film strained to the substrate. Indices are on the axes of each space group's standard setting. Each crystal was relaxed beforehand in r²SCAN+rVV10 in VASP. The learned potential PET-MAD ranked its faces and endings, and with D3 chose the arrangement, and but for magnetic metals and some other magnets set the film's thinning and inner displacements and each slab's far face, which DFT holds as they are. r²SCAN+rVV10 in our DFT code (PAW, 480 eV, dipole correction) relaxed up to 6 Å on each side of the interface, and the same atoms of each slab alone, for up to three pairs of endings. The values are those of the pair with the highest work of separation less the cost of its two cuts, which is the potential's less what the bare slabs gain in DFT. Band edges are those of the unstrained bulk crystals in HSE06, plus any spin–orbit shift from r²SCAN in VASP, lined up by the atoms' potentials in each slab's middle, and followed to the interface along any field there.", "check_against_measurements": {"summary": "The valence offsets were compared with published measurements on 103 pairs, whatever face was measured, and the conduction offsets on 40, many of them derived from measured gaps. They were 0.91 and 0.93 eV off (root mean square). Half of the valence offsets were within 0.38 eV, but 19 missed by over 1 eV, and the worst by 3.9 eV. Sorted afterwards, those with a face that is said to be made neutral by a partly filled plane, or with a warning of a field, did no better than predicting no change, and those with a gap of over 6 eV were about 1.2 eV off. The work and the dipole are unchecked. About a fifth of the library was added after this comparison: most of its magnets, ordered alloys and semimetals, every crystal of over 24 atoms, and those with Pr, Nd or a noble gas.", "properties": {"valence offset": {"bar": "missed, with a mean error in a change of 0.92 eV, against a bar of 0.35 and 1.76 for predicting no change", "least_change_taken_as_resolved": "0.95 eV"}, "conduction offset": {"bar": "missed, with a mean error in a change of 0.70 eV, against a bar of 0.35 and 1.42 for predicting no change", "least_change_taken_as_resolved": "0.95 eV"}}}, "known_limit": "Our DFT code often warns that a k-mesh, which is shifted off Γ, lacks the crystal's symmetry. For 107 bulk crystals with that warning, the HSE06 gaps were within 0.1 eV of VASP's. Its effect on the slabs is untested.", "warnings": ["HfZrO₄ is a small ordered cell, which stands for a crystal whose mixed atoms are usually disordered. Its gap and band edges may differ from a random one's by a few tenths of an eV.", "Nothing tests how far the two crystals would react in time, or whether this interface could be grown. Other faces, endings or oxygen contents can give very different values."], "caution": "Some of these results are doubtful; see the notes after them.", "substrate": {"formula": "LiNbO3", "space_group": "R3c", "lattice_lengths_A": [5.112, 5.112, 13.817], "face": "(11-20)", "cells_in_the_ending": 1, "outer_planes_before_relaxing": "O₂, O at 0.3 Å, Li₂Nb₂ at 1.0 Å, O₂ at 1.8 Å", "on_the_relaxed_bare_face": "each element's outermost atom lies at a depth of 0.0 Å for O, 0.7 Å for Li and 0.9 Å for Nb", "hse06_gap_eV": 5.04, "r2scan_rvv10_gap_without_spin_orbit_coupling_eV": 4.02, "spin_orbit_coupling_included": true, "bare_ionisation_energy_eV": 8.28, "bare_electron_affinity_eV": 3.24}, "film": {"formula": "HfZrO4", "space_group": "P-1", "lattice_lengths_A": [5.118, 5.194, 5.295], "face": "(110)", "cells_in_the_ending": 1, "outer_planes_before_relaxing": "ZrO₃, Hf at 0.5 Å, O at 0.8 Å, O at 1.5 Å", "on_the_relaxed_bare_face": "each element's outermost atom lies at a depth of 0.0 Å for O, 0.4 Å for Zr and 0.5 Å for Hf", "note": "The lattice lengths are the unstrained crystal's, and the bare levels the strained film's.", "hse06_gap_eV": 5.37, "r2scan_rvv10_gap_without_spin_orbit_coupling_eV": 4.29, "spin_orbit_coupling_included": true, "bare_ionisation_energy_eV": 6.98, "bare_electron_affinity_eV": 1.61}, "fit": "1 cell of HfZrO₄(110) on 1 of LiNbO₃(11-20), with [001] along [1-10-1], in 40.8 Å² and 140 atoms; the film is strained by +4.3% and +2.1% in the plane and −2.1% along its normal", "values": {"valence_offset_eV": 0.6, "conduction_offset_eV": 0.93, "work_of_separation_J_per_m2": 2.08, "shortest_distance_across_A": 2.01, "interface_dipole_eV": -0.7, "alignment": "staggered (type II), with the lower conduction edge in LiNbO₃ and the higher valence edge in HfZrO₄"}, "standard_errors": {"work_of_separation_J_per_m2": 0.07, "valence_offset_eV": 0.01, "conduction_offset_eV": 0.01, "interface_dipole_eV": 0.45}, "definitions": {"valence_offset_eV": "The film's valence edge less the substrate's.", "conduction_offset_eV": "The film's conduction edge less the substrate's.", "work_of_separation_J_per_m2": "The energy to part the interface into two relaxed slabs, with the film still strained.", "shortest_distance_across_A": "The shortest distance between an atom of the substrate and one of the film.", "interface_dipole_eV": "How far joining raises the film's levels against the substrate's, from where a common vacuum level puts them.", "standard_errors": "Rough allowances for tied endings, a field in a slab, charge in r²SCAN's bands or a semimetal's gap on the k-mesh. They aren't statistical, and leave out the method's own error."}, "search": ["the learned potential PET-MAD, with D3's dispersion, relaxed 32 placings of 2 pairs of endings, and has a work of separation of 2.09 J/m² for this one", "LiNbO₃ ends, before relaxing and in one cell of its face, in O₂, O at 0.3 Å, Li₂Nb₂ at 1.0 Å, O₂ at 1.8 Å", "HfZrO₄ ends, before relaxing and in one cell of its face, in ZrO₃, Hf at 0.5 Å, O at 0.8 Å, O at 1.5 Å", "HfZrO₄'s indices are on its ordered cell's axes, and its (110) is the (110) face of its parent baddeleyite"], "other_endings": ["in the same DFT with LiNbO₃ ending in O, O at 0.7 Å, O at 1.0 Å, Li₂Nb₂ at 1.7 Å (the cut goes through a plane of O₃, and leaves it partly filled, with O), which ranks 0.01 J/m² behind: valence offset +0.58 eV, conduction offset +0.91 eV, dipole −1.60 eV and work of separation 1.93 J/m², with a bare ionisation energy of 9.15 eV for LiNbO₃ and O–Nb nearest across (its joined cell's furthest atom, of O, moved 2.50 Å; less sure, for a rearranged joined cell)", "another pair of endings ties with the first, in this ranking or in the potential's alone, so its values could have come first"], "bonding": "shortest distance across 2.01 Å (Hf–O, the film's atom first); contacts within 1.17 times their covalent radii and 0.7 Å of both atoms' shortest: Hf–O 2.5 per nm² at 2.01 Å, O–Nb 4.9 per nm² at 2.02–2.03 Å, Zr–O 4.9 per nm² at 2.08–2.65 Å", "structure": {"cell_A": [[5.47, 0.0, 0.0], [0.692, 7.455, 0.0], [0.0, 0.0, 50.4]], "symbols": "O O O Li Li Nb Nb O O O O O O Li Li Nb Nb O O O O O O Li Li Nb Nb O O O O O O Li Li Nb Nb O O O O O O Li Li Nb Nb O O O O O O Li Li Nb Nb O O O O O O Li Li Nb Nb O O O O O O Li Li Nb Nb O O O O O O Zr Hf O O Hf Zr O O O O O O Zr Hf O O Hf Zr O O O O O O Zr Hf O O Hf Zr O O O O O O Zr Hf O O Hf Zr O O O O O O Zr Hf O O Hf Zr O O O", "substrate_atoms": 80, "positions_from_the_learned_potential_A": [[4.74, 6.53, 6.58], [2.47, 2.19, 6.71], [0.58, 4.11, 6.81], [3.53, 3.79, 7.35], [2.83, 0.3, 7.32], [0.92, 2.32, 7.62], [0.65, 5.93, 7.49], [0.73, 0.36, 7.65], [2.71, 5.44, 8.34], [4.52, 2.68, 8.55], [1.71, 2.8, 9.24], [5.45, 5.62, 9.19], [3.28, 0.34, 9.38], [6.03, 7.36, 10.21], [5.73, 3.83, 10.14], [3.5, 5.82, 9.98], [3.4, 2.08, 10.06], [3.7, 4.1, 10.72], [5.14, 1.73, 10.99], [2.12, 6.5, 11.03], [4.9, 6.46, 11.64], [2.43, 1.81, 11.71], [0.98, 4.07, 11.97], [3.08, 3.73, 12.63], [2.74, 0.0, 12.63], [0.55, 2.1, 12.63], [0.89, 5.83, 12.63], [0.64, 0.35, 13.29], [2.79, 5.52, 13.53], [4.56, 2.76, 13.62], [1.82, 2.76, 14.2], [5.53, 5.52, 14.28], [3.37, 0.35, 14.52], [0.0, 0.0, 15.19], [0.35, 3.73, 15.19], [3.63, 5.83, 15.19], [3.28, 2.1, 15.19], [3.72, 4.07, 15.85], [5.18, 1.79, 16.09], [2.17, 6.49, 16.18], [4.91, 6.49, 16.75], [2.44, 1.79, 16.84], [0.98, 4.07, 17.08], [3.08, 3.73, 17.74], [2.74, 0.0, 17.74], [0.55, 2.1, 17.74], [0.89, 5.83, 17.74], [0.64, 0.35, 18.41], [2.79, 5.52, 18.64], [4.56, 2.76, 18.73], [1.82, 2.76, 19.31], [5.53, 5.52, 19.4], [3.37, 0.35, 19.63], [0.0, 0.0, 20.3], [0.35, 3.73, 20.3], [3.63, 5.83, 20.3], [3.28, 2.1, 20.3], [3.72, 4.07, 20.96], [5.21, 1.81, 21.18], [2.16, 6.45, 21.3], [4.89, 6.5, 21.86], [2.47, 1.78, 21.95], [1.01, 4.09, 22.31], [3.1, 3.75, 22.86], [3.4, 7.41, 22.93], [0.57, 2.13, 22.83], [0.87, 5.9, 22.89], [0.66, 0.34, 23.44], [2.76, 5.55, 23.92], [4.6, 2.72, 23.86], [1.9, 2.59, 24.43], [5.37, 5.71, 24.5], [3.7, 0.61, 25.33], [6.09, 7.43, 25.14], [0.61, 4.01, 25.04], [3.47, 5.7, 25.7], [3.36, 2.39, 25.59], [2.16, 4.29, 26.25], [4.57, 3.89, 26.17], [2.07, 6.98, 26.08], [5.24, 7.31, 43.82], [2.29, 7.39, 43.74], [4.21, 2.86, 43.7], [1.16, 5.66, 43.44], [0.3, 1.59, 43.31], [1.34, 3.52, 43.5], [2.88, 5.35, 42.4], [3.85, 7.21, 42.26], [3.07, 3.26, 42.17], [5.52, 5.74, 41.87], [1.86, 1.52, 41.82], [4.61, 1.37, 41.66], [4.22, 3.69, 40.37], [1.45, 3.74, 40.25], [3.9, 6.77, 40.19], [0.35, 1.93, 40.02], [5.64, 5.43, 39.85], [1.12, 7.27, 39.67], [2.08, 1.67, 38.87], [3.0, 3.52, 38.63], [2.86, 7.06, 38.46], [4.77, 2.22, 38.35], [1.69, 5.23, 38.25], [4.41, 5.25, 38.17], [3.45, 0.08, 36.81], [0.7, 0.1, 36.73], [3.09, 3.1, 36.63], [5.69, 5.72, 36.52], [4.86, 1.8, 36.35], [5.78, 3.66, 36.11], [1.99, 5.51, 35.32], [2.9, 7.36, 35.08], [2.08, 3.44, 34.91], [4.68, 6.06, 34.8], [0.9, 1.6, 34.7], [3.62, 1.62, 34.62], [3.36, 3.92, 33.26], [0.61, 3.93, 33.19], [3.0, 6.94, 33.08], [4.9, 2.1, 32.97], [4.77, 5.64, 32.8], [4.99, 0.03, 32.56], [1.19, 1.88, 31.78], [2.12, 3.73, 31.54], [1.96, 7.26, 31.37], [3.87, 2.41, 31.25], [0.81, 5.43, 31.17], [3.52, 5.47, 31.08], [2.55, 0.28, 29.68], [5.24, 0.28, 29.71], [2.21, 3.3, 29.53], [4.79, 5.95, 29.42], [3.97, 2.01, 29.22], [4.87, 3.86, 29.08], [1.09, 5.7, 28.32], [1.3, 0.08, 28.02], [1.1, 3.6, 27.89], [3.87, 6.28, 27.62], [5.54, 1.75, 27.72], [2.68, 1.92, 27.45]], "relaxed_positions_A": [[4.74, 6.53, 6.58], [2.47, 2.19, 6.71], [0.58, 4.11, 6.81], [3.53, 3.79, 7.35], [2.83, 0.3, 7.32], [0.92, 2.32, 7.62], [0.65, 5.93, 7.49], [0.73, 0.36, 7.65], [2.71, 5.44, 8.34], [4.52, 2.68, 8.55], [1.71, 2.8, 9.24], [5.45, 5.62, 9.19], [3.28, 0.34, 9.38], [6.03, 7.36, 10.21], [5.73, 3.83, 10.14], [3.5, 5.82, 9.98], [3.4, 2.08, 10.06], [3.7, 4.1, 10.72], [5.14, 1.73, 10.99], [2.12, 6.5, 11.03], [4.9, 6.46, 11.64], [2.43, 1.81, 11.71], [0.98, 4.07, 11.97], [3.08, 3.73, 12.63], [2.74, 0.0, 12.63], [0.55, 2.1, 12.63], [0.89, 5.83, 12.63], [0.64, 0.35, 13.29], [2.79, 5.52, 13.53], [4.56, 2.76, 13.62], [1.82, 2.76, 14.2], [5.53, 5.52, 14.28], [3.37, 0.35, 14.52], [0.0, 0.0, 15.19], [0.35, 3.73, 15.19], [3.63, 5.83, 15.19], [3.28, 2.1, 15.19], [3.72, 4.07, 15.85], [5.18, 1.79, 16.09], [2.17, 6.49, 16.18], [4.91, 6.49, 16.75], [2.44, 1.79, 16.84], [0.98, 4.07, 17.08], [3.08, 3.73, 17.74], [2.74, 0.0, 17.74], [0.55, 2.1, 17.74], [0.89, 5.83, 17.74], [0.64, 0.35, 18.41], [2.79, 5.52, 18.64], [4.56, 2.76, 18.73], [1.82, 2.76, 19.31], [5.53, 5.52, 19.4], [3.37, 0.35, 19.63], [0.0, 0.0, 20.3], [0.35, 3.73, 20.3], [3.63, 5.83, 20.3], [3.28, 2.1, 20.3], [3.72, 4.07, 20.96], [5.2, 1.81, 21.18], [2.16, 6.44, 21.3], [4.89, 6.49, 21.87], [2.46, 1.78, 21.95], [1.01, 4.08, 22.3], [3.1, 3.77, 22.87], [3.42, 7.42, 22.96], [0.56, 2.13, 22.84], [0.87, 5.89, 22.9], [0.65, 0.34, 23.44], [2.75, 5.56, 23.92], [4.59, 2.72, 23.86], [1.88, 2.58, 24.44], [5.36, 5.71, 24.51], [3.68, 0.61, 25.3], [6.08, 7.44, 25.15], [0.61, 4.01, 25.05], [3.46, 5.69, 25.72], [3.35, 2.38, 25.6], [2.16, 4.29, 26.25], [4.57, 3.87, 26.18], [2.06, 6.97, 26.09], [5.24, 7.3, 43.82], [2.29, 7.38, 43.75], [4.2, 2.85, 43.7], [1.15, 5.65, 43.45], [0.3, 1.58, 43.31], [1.34, 3.51, 43.5], [2.87, 5.35, 42.4], [3.85, 7.2, 42.26], [3.07, 3.25, 42.17], [5.52, 5.73, 41.87], [1.86, 1.51, 41.82], [4.6, 1.36, 41.66], [4.22, 3.69, 40.37], [1.45, 3.73, 40.26], [3.89, 6.76, 40.19], [0.35, 1.92, 40.02], [5.64, 5.42, 39.85], [1.12, 7.26, 39.67], [2.08, 1.67, 38.87], [2.99, 3.52, 38.63], [2.86, 7.05, 38.46], [4.76, 2.22, 38.35], [1.69, 5.22, 38.25], [4.4, 5.24, 38.17], [3.45, 0.08, 36.81], [0.7, 0.09, 36.73], [3.09, 3.1, 36.63], [5.69, 5.72, 36.52], [4.86, 1.8, 36.35], [5.77, 3.65, 36.11], [1.99, 5.5, 35.33], [2.9, 7.35, 35.09], [2.07, 3.43, 34.92], [4.67, 6.05, 34.8], [0.9, 1.6, 34.7], [3.62, 1.62, 34.62], [3.36, 3.91, 33.27], [0.6, 3.93, 33.19], [2.99, 6.93, 33.08], [4.9, 2.09, 32.97], [4.76, 5.63, 32.8], [4.99, 0.02, 32.56], [1.2, 1.87, 31.78], [2.12, 3.72, 31.54], [1.96, 7.25, 31.38], [3.88, 2.41, 31.24], [0.8, 5.42, 31.17], [3.51, 5.46, 31.08], [2.55, 0.27, 29.68], [5.24, 0.28, 29.71], [2.2, 3.28, 29.54], [4.78, 5.94, 29.43], [3.96, 2.0, 29.22], [4.86, 3.86, 29.08], [1.1, 5.69, 28.33], [1.29, 0.07, 28.02], [1.09, 3.6, 27.9], [3.88, 6.27, 27.61], [5.53, 1.74, 27.72], [2.68, 1.92, 27.45]], "largest_force_eV_per_A": 0.048}, "notes_on_the_results": {"warnings": ["In the slab of HfZrO₄, the elements' potentials have shifted from the bulk's by amounts that differ by 0.26 eV, and their mean places its edges.", "The joined cell has rearranged, moving an atom of O in LiNbO₃ by 2.2 Å, and another search could end elsewhere."]}, "run_times": ["structure search with the learned potential PET-MAD and D3 (140 atoms): 387 s on 16 vCPUs (Intel Xeon).", "r²SCAN+rVV10 potentials and edges of a bulk crystal in our DFT code, 2 runs (10 to 12 atoms): 6 s each on 16 vCPUs (AMD EPYC).", "HSE06 band edges of a bulk crystal in our DFT code, 2 runs (10 to 12 atoms): 9 s each on 16 vCPUs (AMD EPYC).", "r²SCAN+rVV10 relaxation of a slab in our DFT code, 5 runs (60 to 140 atoms): 35 to 369 s each on 16 vCPUs (AMD EPYC, Intel Xeon).", "r²SCAN+rVV10 single point of a slab in our DFT code, 5 runs (60 to 140 atoms): 30 to 157 s each on 16 vCPUs (AMD EPYC)."]}